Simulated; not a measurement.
{"reaction": "SiH(CH3)3 + Al(CH3)3 → Si(CH3)4 + AlH(CH3)2", "what": "Exchange of ligands in the gas: H on Si changes places with CH3 on the Al of Al(CH3)3.", "about": "One reaction of two uncharged molecules in the gas. The first is a precursor for atomic layer or chemical vapour deposition, a fragment of one or the product of its earlier exchanges, and the other a co-reactant, etchant, by-product or radical that it may meet. Such reactions run where doses overlap, and are only analogues of those on a surface. The reaction was listed by rule, so the same pair may react faster in another way, and its molecules may never have been made. Each is taken as a monomer, though some, such as BH3 and many of Al's, dimerise. Formulas show which atoms are joined, and no multiple bonds.", "method": {"program": "PySCF 2.15.1, in Gaussian basis sets with density fitting. Elements beyond Kr have scalar-relativistic core potentials, and lighter ones no relativity.", "search": "The learned potential OrbMol-v2 searched each molecule's shapes, conformers and spins. It sought the path from random guesses with the bonds half made, and by drawing the free molecules together, and followed each saddle down on both sides. Isomers of one complex are taken to interconvert freely.", "structures": "The lowest few forms of each molecule and the lowest path's saddles were relaxed in ωB97X-D3(BJ), in def2-TZVP with def2-SVP on C and H. So were that path's intermediates, and the reactants' complex and the deepest one where the potential binds them by over 34 kJ/mol, in one whole spin. That functional also gave the harmonic vibrations (by finite differences), the dipoles, the Mayer bond orders and the Hirshfeld charges, whose free atoms are spherical, spin-restricted Hartree–Fock ones.", "energies": "Single points on those structures in def2-TZVPD, with no counterpoise correction. ωB97M-V is the main method, and each molecule has the spin that is lowest in it. Open shells are unrestricted, and so is a singlet saddle, pair's complex or molecule with a partly filled d shell, where ωB97X-D3(BJ) finds that lower. Those states were tested for stability only in that functional, from which the others start. The d⁰ molecules of Cr, Ru and Os were tested too, unless a doubt says otherwise, but are taken as open shells only where all four functionals prefer that by 8 kJ/mol or more, since exact exchange favours it. Other singlet molecules are restricted and untested. r²SCAN has no exact exchange, and usually puts barriers too low. Spin–orbit coupling is left out, but for the levels of free O, OH and halogen atoms, which are from separate first-order PBE0 runs in our DFT code.", "CCSD(T)": "On restricted Hartree–Fock orbitals with a frozen core, in def2-TZVPP, plus MP2's change on going to def2-QZVPP. It isn't extrapolated to a complete basis. Transition metals' outer s and p shells, and the d shells of Ga to Br and In to I, are correlated in these valence bases with no counterpoise correction, which overbinds their saddles and complexes (by up to 26 kJ/mol, or 39%, in a few tests in MP2).", "thermal_terms": "Ideal gases at 1 bar, of rigid rotors with unscaled harmonic vibrations, each in one conformer. The entropy of modes under about 100 cm⁻¹ is damped by Grimme's formula. All the methods share these terms.", "rates": "Transition-state theory from the free reactants over each saddle, with Eckart's tunnelling. That is in series with their meeting, as hard spheres 5 Å across, and with the products' parting, by detailed balance with such a meeting (or for a single product, with its falling apart at kT/h). They're forward rates, in the limit of high pressure, with any complex in a steady state. An error of 10 kJ/mol changes one eightfold at 300 °C. The shared entropies' error can be tenfold too, and isn't in the spread."}, "known_errors": ["Against measurements on small molecules, ωB97M-V missed three of our five marks. Its reaction enthalpies are off by 7 kJ/mol on average (8%) in 27 cases with no transition metal, which passed, and by 20 (24%) in 14 with one, which missed. Its 16 rates of abstraction are off threefold on average, which passed. Its 12 other rates are off twentyfold, and their changes between like cases by 106%, which missed. The worst are its only two of transition metals: Ti(NMe2)4 with NH3 is ten million times too slow, for no known reason, and Fe(CO)4 with H2, which changes spin, 20,000 times too fast. Its 20 activation energies are off by 7 kJ/mol (42%), which missed. In that order CCSD(T), which lacks that Ti case, is off by 6%, 16%, elevenfold, eightfold and 21%. Four more cases have no calculated rate. Nearly all the rates are of silanes and germanes, and none is of Mo, W, Ru, Rh or Ir, nor of an exchange between centres, a silylation, an addition to an oxo or a transfer of O.", "In 47 random cases with a rate, most of them small, a separate search from other random starts gave one over ten times higher in 1 (2%), by 300,000 times, and over ten times lower in 2.", "DFT refines only the potential's lowest saddle for a stage, unless that fails. "], "molecules": {"SiH(CH3)3": {"spin": "singlet", "reacting_bonds": ["Si–H 1.49 Å, order 0.94"], "charges_e": ["Si +0.36"], "dipole_D": 0.64, "symmetry_number": 3}, "Al(CH3)3": {"spin": "singlet", "reacting_bonds": ["Al–C 1.96 Å, order 1.05"], "dipole_D": 0.01, "symmetry_number": 6}, "Si(CH3)4": {"spin": "singlet", "reacting_bonds": ["Si–C 1.88 Å, order 1.12"], "charges_e": ["Si +0.39"], "dipole_D": 0.0, "symmetry_number": 12}, "AlH(CH3)2": {"spin": "singlet", "reacting_bonds": ["Al–H 1.59 Å, order 0.94"], "charges_e": ["Al +0.55"], "dipole_D": 0.75, "symmetry_number": 2}}, "reaction_enthalpy_at_298_K_kJ_mol": {"ωB97M-V": -3.1, "PW6B95-D3(BJ)": -0.9, "PBE0-D3(BJ)": -2.4, "r²SCAN-D4": -1.2, "CCSD(T)": -2.2, "range": "2.2 kJ/mol, of values near zero", "signs": "too near zero to tell"}, "of_which_zero_point_kJ_mol": -0.9, "reaction_entropy_at_298_K_J_mol_K": -12.5, "ωB97M-V_reaction_free_energy_at_1_bar_kJ_mol": {"100 °C": 1.2, "200 °C": 1.9, "300 °C": 2.5, "400 °C": 3.0}, "paths": [{"whole_spin": "singlet", "tries": 128, "path": "The lowest found. A lower one may exist.", "stages": [{"saddle_between": "the reactants' complex and the products' complex, by descents on the potential, whose saddle is like this one", "imaginary_mode_cm-1": "248i", "enthalpy_over_the_free_reactants_at_298_K_kJ_mol": {"ωB97M-V": 90.9, "PW6B95-D3(BJ)": 83.2, "PBE0-D3(BJ)": 78.9, "r²SCAN-D4": 78.9, "CCSD(T)": 93.2, "range": "14.3 kJ/mol, 17% of their mean size", "signs": "agree"}, "of_which_zero_point_kJ_mol": 11.1, "entropy_at_298_K_J_mol_K": -184.7, "parting": ["Si–H 1.69 Å, order 0.43", "Al–C 2.05 Å, order 0.69"], "forming": ["Si–C 2.39 Å, order 0.43", "Al–H 1.65 Å, order 0.45"], "other_bonds_between_the_two": ["Si–Al 2.68 Å, order 0.27"], "charge_on_the_first_reactants_atoms_e": 0.05, "structure_Å": "C 0.00 0.00 0.00; H -1.02 -0.11 -0.40; H -0.08 0.26 1.07; H 0.52 -0.97 -0.07; Si 0.92 1.33 -0.94; H 2.39 0.62 -0.48; C 1.54 0.90 -2.66; H 1.99 -0.11 -2.68; H 0.74 0.96 -3.42; H 2.33 1.61 -2.95; C -0.39 2.63 -1.37; H -1.09 2.12 -2.05; H 0.03 3.49 -1.91; H -0.97 3.00 -0.51; Al 3.09 1.66 0.60; C 3.11 0.73 2.33; H 3.43 1.41 3.14; H 2.12 0.34 2.61; H 3.81 -0.12 2.33; C 4.64 2.46 -0.27; H 4.39 2.87 -1.27; H 5.46 1.74 -0.41; H 5.05 3.30 0.32; C 1.56 3.03 0.61; H 1.49 3.85 -0.11; H 0.59 2.89 1.11; H 2.22 3.43 1.42"}], "lowest_complexes_found": [{"what": "the reactants' complex", "enthalpy_over_the_free_reactants_at_298_K_kJ_mol": {"ωB97M-V": -29.5, "PW6B95-D3(BJ)": -33.3, "PBE0-D3(BJ)": -33.4, "r²SCAN-D4": -32.4, "range": "3.9 kJ/mol, 12% of their mean size", "signs": "agree"}, "entropy_at_298_K_J_mol_K": -149.7, "parting": ["Si–H 1.51 Å, order 0.74", "Al–C 1.97 Å, order 1.04"], "forming": ["Si–C 3.63 Å, order 0.00", "Al–H 1.94 Å, order 0.18"], "charge_on_the_first_reactants_atoms_e": 0.18}]}], "rates": {"°C": [100, 200, 300, 400], "log10_rate_constant_cm3_per_molecule_and_s": {"ωB97M-V": [-28.8, -25.9, -24.0, -22.6], "PW6B95-D3(BJ)": [-27.7, -25.1, -23.3, -22.0], "PBE0-D3(BJ)": [-27.1, -24.6, -22.9, -21.7], "r²SCAN-D4": [-27.1, -24.6, -22.9, -21.7], "CCSD(T)": [-29.1, -26.2, -24.2, -22.8], "range": [2.0, 1.6, 1.3, 1.1]}, "ωB97M-V_log10_chance_per_collision": [-19.3, -16.5, -14.7, -13.3], "ωB97M-V_limited_at_300_°C_by": "a saddle", "ωB97M-V_tunnelling_factor_at_the_highest_saddle": [1.0, 1.0, 1.0, 1.0]}, "run_times": ["search over shapes, conformers and spins, with the learned potential OrbMol-v2, 4 runs (10 to 17 atoms): 15 to 30 s each on 4 vCPUs (AMD EPYC, Intel Xeon).", "ωB97X-D3(BJ) relaxations and vibrations, and single points in four functionals, in PySCF, 3 runs (10 to 14 atoms): 106 to 320 s each on 4 vCPUs (AMD EPYC).", "ωB97X-D3(BJ) relaxations and vibrations, and single points in four functionals, in PySCF (17 atoms): 282 s on 8 vCPUs (AMD EPYC).", "search for a reaction's path, with the learned potential OrbMol-v2, 2 runs (27 atoms): 495 to 538 s each on 16 vCPUs (Intel Xeon).", "ωB97X-D3(BJ) saddle search and vibrations, and single points in four functionals, in PySCF (27 atoms): 1,570 s on 8 vCPUs (AMD EPYC).", "ωB97X-D3(BJ) relaxation of a complex, its vibrations, and single points in four functionals, in PySCF (27 atoms): 1,626 s on 8 vCPUs (AMD EPYC).", "CCSD(T) in a triple-zeta basis, and MP2 in that and a quadruple-zeta one, in PySCF (27 atoms): 6,118 s on 32 vCPUs (Intel Xeon).", "CCSD(T) in a triple-zeta basis, and MP2 in that and a quadruple-zeta one, in PySCF, 2 runs (13 to 14 atoms): 398 to 525 s each on 8 vCPUs (AMD EPYC, Intel Xeon).", "CCSD(T) in a triple-zeta basis, and MP2 in that and a quadruple-zeta one, in PySCF (17 atoms): 1,135 s on 16 vCPUs (AMD EPYC).", "CCSD(T) in a triple-zeta basis, and MP2 in that and a quadruple-zeta one, in PySCF (10 atoms): 158 s on 4 vCPUs (AMD EPYC)."]}